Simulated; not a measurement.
{"material": "I4/mmm Cs₂HgO₂(001) on R-3m Ge₄As₂Te₇(0001)", "family": "junctions of semiconductors and insulators", "design": {"substrate": "Ge4As2Te7", "film": "Cs2HgO2", "fit": 1}, "method": "One abrupt interface between two stoichiometric slabs in vacuum, at 0 K, with the film strained to the substrate. Indices are on the axes of each space group's standard setting. Each crystal was relaxed beforehand in r²SCAN+rVV10 in VASP. The learned potential PET-MAD ranked its faces and endings, and with D3 chose the arrangement, and but for magnetic metals and some other magnets set the film's thinning and inner displacements and each slab's far face, which DFT holds as they are. r²SCAN+rVV10 in our DFT code (PAW, 480 eV, dipole correction) relaxed up to 6 Å on each side of the interface, and the same atoms of each slab alone, for up to three pairs of endings. The values are those of the pair with the highest work of separation less the cost of its two cuts, which is the potential's less what the bare slabs gain in DFT. Band edges are those of the unstrained bulk crystals in HSE06, plus any spin–orbit shift, lined up by the atoms' potentials in each slab's middle, and followed to the interface along any field there. The spin–orbit shifts of Ge₄As₂Te₇ are HSE06's own, on that build. They're how far the whole zone's edges move, against the mean potential, when the coupling is turned on. The spin–orbit shifts of Cs₂HgO₂ are from r²SCAN in VASP.", "check_against_measurements": {"summary": "The valence offsets were compared with published measurements on 103 pairs, whatever face was measured, and the conduction offsets on 40, many of them derived from measured gaps. They were 0.91 and 0.93 eV off (root mean square). Half of the valence offsets were within 0.38 eV, but 19 missed by over 1 eV, and the worst by 3.9 eV. Sorted afterwards, those with a face that is said to be made neutral by a partly filled plane, or with a warning of a field, did no better than predicting no change, and those with a gap of over 6 eV were about 1.2 eV off. The work and the dipole are unchecked. About a fifth of the library was added after this comparison: most of its magnets, ordered alloys and semimetals, every crystal of over 24 atoms, and those with Pr, Nd or a noble gas.", "properties": {"valence offset": {"bar": "missed, with a mean error in a change of 0.92 eV, against a bar of 0.35 and 1.76 for predicting no change", "least_change_taken_as_resolved": "0.95 eV"}, "conduction offset": {"bar": "missed, with a mean error in a change of 0.70 eV, against a bar of 0.35 and 1.42 for predicting no change", "least_change_taken_as_resolved": "0.95 eV"}}}, "known_limit": "Our DFT code often warns that a k-mesh, which is shifted off Γ, lacks the crystal's symmetry. For 107 bulk crystals with that warning, the HSE06 gaps were within 0.1 eV of VASP's. Its effect on the slabs is untested.", "warnings": ["Nothing tests how far the two crystals would react in time, or whether this interface could be grown. Other faces, endings or oxygen contents can give very different values."], "caution": "Some of these results are doubtful; see the notes after them.", "substrate": {"formula": "Ge4As2Te7", "space_group": "R-3m", "lattice_lengths_A": [4.142, 4.142, 70.963], "face": "(0001)", "cells_in_the_ending": 1, "outer_planes_before_relaxing": "Te, As at 1.5 Å", "on_the_relaxed_bare_face": "each element's outermost atom lies at a depth of 0.0 Å for Te, 1.5 Å for As and 5.1 Å for Ge", "hse06_gap_eV": 0.12, "r2scan_rvv10_gap_without_spin_orbit_coupling_eV": 0.11, "spin_orbit_coupling_included": true, "bare_ionisation_energy_eV": 4.51, "bare_electron_affinity_eV": 4.39}, "film": {"formula": "Cs2HgO2", "space_group": "I4/mmm", "lattice_lengths_A": [4.358, 4.358, 14.579], "face": "(001)", "cells_in_the_ending": 1, "outer_planes_before_relaxing": "Cs, O at 0.4 Å, Hg at 2.4 Å", "on_the_relaxed_bare_face": "each element's outermost atom lies at a depth of 0.0 Å for Cs, 0.6 Å for O and 2.6 Å for Hg", "note": "The lattice lengths are the unstrained crystal's, and the bare levels the strained film's.", "hse06_gap_eV": 3.41, "r2scan_rvv10_gap_without_spin_orbit_coupling_eV": 2.44, "spin_orbit_coupling_included": true, "bare_ionisation_energy_eV": 3.26, "bare_electron_affinity_eV": -0.15}, "fit": "5 cells of Cs₂HgO₂(001) on 6 of Ge₄As₂Te₇(0001), with [010] along [1-210], in 89.2 Å² and 153 atoms; the film is strained by −1.2% and −4.9% in the plane and +2.8% along its normal", "values": {"valence_offset_eV": -0.46, "conduction_offset_eV": 2.82, "work_of_separation_J_per_m2": 0.24, "shortest_distance_across_A": 3.83, "interface_dipole_eV": -1.71, "alignment": "straddling (type I), with the lower conduction edge in Ge₄As₂Te₇ and the higher valence edge in Ge₄As₂Te₇"}, "standard_errors": {"valence_offset_eV": 0.2, "conduction_offset_eV": 0.2, "interface_dipole_eV": 0.2}, "definitions": {"valence_offset_eV": "The film's valence edge less the substrate's.", "conduction_offset_eV": "The film's conduction edge less the substrate's.", "work_of_separation_J_per_m2": "The energy to part the interface into two relaxed slabs, with the film still strained.", "shortest_distance_across_A": "The shortest distance between an atom of the substrate and one of the film.", "interface_dipole_eV": "How far joining raises the film's levels against the substrate's, from where a common vacuum level puts them.", "standard_errors": "Rough allowances for tied endings, a field in a slab, charge in r²SCAN's bands or a semimetal's gap on the k-mesh. They aren't statistical, and leave out the method's own error."}, "search": ["the learned potential PET-MAD, with D3's dispersion, relaxed 32 placings, and has a work of separation of 0.35 J/m² for this one", "Ge₄As₂Te₇ ends, before relaxing and in one cell of its face, in Te, As at 1.5 Å", "Cs₂HgO₂ ends, before relaxing and in one cell of its face, in Cs, O at 0.4 Å, Hg at 2.4 Å"], "other_endings": [], "bonding": "shortest distance across 3.83 Å (Cs–Te, the film's atom first); contacts within 1.17 times their covalent radii and 0.7 Å of both atoms' shortest: Cs–Te 9.0 per nm² at 3.83–4.39 Å", "structure": {"cell_A": [[4.142, 0.0, 0.0], [0.0, 21.524, 0.0], [0.0, 0.0, 57.6]], "symbols": "Te As Te Ge Te Ge Te Ge Te Ge Te As Te Te As Te Ge Te Ge Te Ge Te Ge Te As Te Te As Te Ge Te Ge Te Ge Te Ge Te As Te Te As Te Ge Te Ge Te Ge Te Ge Te As Te Te As Te Ge Te Ge Te Ge Te Ge Te As Te Te As Te Ge Te Ge Te Ge Te Ge Te As Te Cs O Hg O Cs Cs O Hg O Cs Cs O Hg O Cs Cs O Hg O Cs Cs O Hg O Cs Cs O Hg O Cs Cs O Hg O Cs Cs O Hg O Cs Cs O Hg O Cs Cs O Hg O Cs Cs O Hg O Cs Cs O Hg O Cs Cs O Hg O Cs Cs O Hg O Cs Cs O Hg O Cs", "substrate_atoms": 78, "positions_from_the_learned_potential_A": [[0.0, 0.0, 6.58], [0.0, 2.39, 8.12], [2.08, 1.2, 9.95], [0.0, 0.0, 11.62], [0.0, 2.39, 13.41], [2.07, 1.2, 15.13], [0.0, 0.0, 16.89], [0.0, 2.39, 18.65], [2.07, 1.2, 20.36], [2.07, 3.59, 22.16], [4.14, 2.4, 23.83], [2.07, 1.2, 25.64], [2.07, 3.58, 27.2], [2.07, 3.59, 6.58], [2.07, 5.98, 8.12], [0.0, 4.78, 9.95], [2.07, 3.59, 11.62], [2.07, 5.98, 13.41], [4.14, 4.78, 15.13], [2.07, 3.59, 16.89], [2.07, 5.98, 18.65], [4.14, 4.78, 20.36], [4.14, 7.17, 22.16], [2.07, 5.99, 23.85], [0.0, 4.77, 25.66], [4.13, 7.15, 27.2], [0.0, 7.18, 6.58], [0.0, 9.57, 8.12], [2.08, 8.37, 9.95], [0.0, 7.17, 11.62], [0.0, 9.57, 13.41], [2.07, 8.37, 15.13], [0.0, 7.17, 16.89], [0.0, 9.57, 18.65], [2.07, 8.37, 20.36], [2.07, 10.76, 22.16], [4.14, 9.57, 23.86], [2.06, 8.36, 25.69], [2.06, 10.78, 27.25], [2.07, 10.76, 6.58], [2.07, 13.15, 8.12], [0.0, 11.96, 9.95], [2.07, 10.76, 11.62], [2.07, 13.15, 13.41], [4.14, 11.96, 15.13], [2.07, 10.76, 16.89], [2.07, 13.15, 18.65], [4.14, 11.96, 20.36], [4.14, 14.35, 22.16], [2.07, 13.15, 23.85], [0.0, 11.95, 25.69], [4.13, 14.39, 27.18], [0.0, 14.35, 6.58], [0.0, 16.74, 8.12], [2.08, 15.55, 9.95], [0.0, 14.35, 11.62], [0.0, 16.74, 13.41], [2.07, 15.55, 15.13], [0.0, 14.35, 16.89], [0.0, 16.74, 18.65], [2.07, 15.55, 20.36], [2.07, 17.94, 22.16], [4.14, 16.74, 23.83], [2.06, 15.55, 25.64], [2.07, 17.94, 27.19], [2.07, 17.94, 6.58], [2.07, 20.33, 8.12], [0.0, 19.13, 9.95], [2.07, 17.94, 11.62], [2.07, 20.33, 13.41], [4.14, 19.13, 15.13], [2.07, 17.94, 16.89], [2.07, 20.33, 18.65], [4.14, 19.13, 20.36], [4.14, 21.52, 22.16], [2.07, 20.33, 23.83], [4.14, 19.13, 25.65], [4.13, 0.0, 27.14], [0.07, 0.18, 51.02], [2.15, 19.56, 50.36], [2.14, 2.34, 48.39], [2.14, 2.33, 46.42], [0.07, 0.18, 45.91], [2.14, 2.33, 43.42], [0.07, 0.18, 42.9], [0.07, 0.18, 40.92], [0.07, 0.18, 38.93], [2.14, 19.55, 38.41], [0.07, 0.18, 35.93], [2.14, 19.55, 35.45], [2.14, 2.38, 33.49], [2.15, 2.39, 31.54], [0.08, 0.2, 30.92], [0.07, 17.4, 51.02], [2.15, 15.25, 50.36], [2.14, 19.55, 48.39], [2.14, 19.55, 46.42], [0.07, 17.4, 45.91], [2.14, 19.55, 43.42], [0.07, 17.4, 42.9], [0.07, 17.4, 40.92], [0.07, 17.4, 38.93], [2.14, 15.25, 38.41], [0.07, 17.4, 35.93], [2.13, 15.26, 35.43], [2.14, 19.52, 33.48], [2.15, 19.52, 31.53], [0.05, 17.37, 30.69], [0.07, 13.1, 51.02], [2.15, 10.95, 50.36], [2.14, 15.25, 48.39], [2.14, 15.25, 46.42], [0.07, 13.09, 45.91], [2.14, 15.25, 43.42], [0.07, 13.09, 42.9], [0.07, 13.1, 40.92], [0.07, 13.09, 38.93], [2.14, 10.94, 38.41], [0.07, 13.1, 35.93], [2.14, 10.95, 35.47], [2.14, 15.25, 33.45], [2.15, 15.23, 31.51], [0.09, 13.04, 30.78], [0.07, 8.79, 51.02], [2.15, 6.64, 50.36], [2.14, 10.94, 48.39], [2.14, 10.94, 46.42], [0.07, 8.79, 45.91], [2.14, 10.94, 43.42], [0.07, 8.79, 42.9], [0.07, 8.79, 40.92], [0.07, 8.79, 38.93], [2.14, 6.64, 38.41], [0.07, 8.79, 35.93], [2.14, 6.64, 35.42], [2.15, 10.93, 33.49], [2.17, 10.93, 31.55], [0.09, 8.83, 30.72], [0.07, 4.49, 51.02], [2.15, 2.34, 50.36], [2.14, 6.64, 48.39], [2.14, 6.64, 46.42], [0.07, 4.49, 45.91], [2.14, 6.64, 43.42], [0.07, 4.49, 42.9], [0.07, 4.49, 40.92], [0.07, 4.49, 38.93], [2.14, 2.33, 38.41], [0.07, 4.49, 35.93], [2.14, 2.34, 35.46], [2.14, 6.65, 33.45], [2.15, 6.67, 31.5], [0.07, 4.53, 30.68]], "relaxed_positions_A": [[0.0, 0.0, 6.58], [0.0, 2.39, 8.12], [2.08, 1.2, 9.95], [0.0, 0.0, 11.62], [0.0, 2.39, 13.41], [2.07, 1.2, 15.13], [0.0, 0.0, 16.89], [0.0, 2.39, 18.65], [2.07, 1.2, 20.36], [2.07, 3.59, 22.16], [4.14, 2.37, 23.85], [2.07, 1.24, 25.65], [2.07, 3.54, 27.21], [2.07, 3.59, 6.58], [2.07, 5.98, 8.12], [0.0, 4.78, 9.95], [2.07, 3.59, 11.62], [2.07, 5.98, 13.41], [4.14, 4.78, 15.13], [2.07, 3.59, 16.89], [2.07, 5.98, 18.65], [4.14, 4.78, 20.36], [4.14, 7.17, 22.16], [2.07, 5.95, 23.87], [-0.0, 4.82, 25.68], [4.14, 7.13, 27.21], [0.0, 7.18, 6.58], [0.0, 9.57, 8.12], [2.08, 8.37, 9.95], [0.0, 7.17, 11.62], [0.0, 9.57, 13.41], [2.07, 8.37, 15.13], [0.0, 7.17, 16.89], [0.0, 9.57, 18.65], [2.07, 8.37, 20.36], [2.07, 10.76, 22.16], [4.14, 9.54, 23.88], [2.06, 8.42, 25.7], [2.07, 10.74, 27.26], [2.07, 10.76, 6.58], [2.07, 13.15, 8.12], [0.0, 11.96, 9.95], [2.07, 10.76, 11.62], [2.07, 13.15, 13.41], [4.14, 11.96, 15.13], [2.07, 10.76, 16.89], [2.07, 13.15, 18.65], [4.14, 11.96, 20.36], [4.14, 14.35, 22.16], [2.07, 13.12, 23.87], [0.0, 12.0, 25.7], [4.14, 14.36, 27.19], [0.0, 14.35, 6.58], [0.0, 16.74, 8.12], [2.08, 15.55, 9.95], [0.0, 14.35, 11.62], [0.0, 16.74, 13.41], [2.07, 15.55, 15.13], [0.0, 14.35, 16.89], [0.0, 16.74, 18.65], [2.07, 15.55, 20.36], [2.07, 17.94, 22.16], [4.14, 16.71, 23.85], [2.07, 15.6, 25.67], [2.07, 17.92, 27.2], [2.07, 17.94, 6.58], [2.07, 20.33, 8.12], [0.0, 19.13, 9.95], [2.07, 17.94, 11.62], [2.07, 20.33, 13.41], [4.14, 19.13, 15.13], [2.07, 17.94, 16.89], [2.07, 20.33, 18.65], [4.14, 19.13, 20.36], [4.14, 21.52, 22.16], [2.07, 20.3, 23.85], [4.14, 19.18, 25.66], [4.14, -0.03, 27.16], [0.07, 0.19, 51.01], [2.15, 19.56, 50.35], [2.14, 2.34, 48.39], [2.14, 2.34, 46.41], [0.07, 0.18, 45.9], [2.14, 2.34, 43.41], [0.07, 0.18, 42.89], [0.07, 0.18, 40.91], [0.07, 0.18, 38.92], [2.14, 19.56, 38.41], [0.07, 0.18, 35.92], [2.14, 19.55, 35.44], [2.14, 2.38, 33.47], [2.14, 2.4, 31.52], [0.08, 0.2, 30.98], [0.07, 17.41, 51.01], [2.15, 15.26, 50.35], [2.14, 19.56, 48.39], [2.14, 19.56, 46.41], [0.07, 17.4, 45.9], [2.14, 19.56, 43.41], [0.07, 17.4, 42.89], [0.07, 17.4, 40.91], [0.07, 17.4, 38.92], [2.14, 15.25, 38.41], [0.07, 17.4, 35.92], [2.14, 15.25, 35.42], [2.14, 19.52, 33.47], [2.14, 19.51, 31.52], [0.06, 17.37, 30.77], [0.07, 13.1, 51.01], [2.15, 10.95, 50.35], [2.14, 15.25, 48.39], [2.14, 15.25, 46.41], [0.07, 13.1, 45.9], [2.14, 15.25, 43.41], [0.07, 13.1, 42.89], [0.07, 13.1, 40.91], [0.07, 13.1, 38.92], [2.14, 10.95, 38.41], [0.07, 13.1, 35.92], [2.14, 10.95, 35.45], [2.14, 15.25, 33.45], [2.15, 15.23, 31.5], [0.08, 13.05, 30.86], [0.07, 8.8, 51.01], [2.15, 6.65, 50.35], [2.14, 10.95, 48.39], [2.14, 10.95, 46.41], [0.07, 8.79, 45.9], [2.14, 10.95, 43.41], [0.07, 8.79, 42.89], [0.07, 8.79, 40.91], [0.07, 8.79, 38.92], [2.14, 6.64, 38.41], [0.07, 8.79, 35.92], [2.14, 6.64, 35.41], [2.15, 10.93, 33.48], [2.16, 10.93, 31.53], [0.08, 8.82, 30.8], [0.07, 4.49, 51.01], [2.15, 2.34, 50.35], [2.14, 6.64, 48.39], [2.14, 6.64, 46.41], [0.07, 4.49, 45.9], [2.14, 6.64, 43.41], [0.07, 4.49, 42.89], [0.07, 4.49, 40.91], [0.07, 4.49, 38.92], [2.14, 2.34, 38.41], [0.07, 4.49, 35.92], [2.14, 2.34, 35.44], [2.14, 6.65, 33.44], [2.15, 6.66, 31.49], [0.07, 4.53, 30.75]], "largest_force_eV_per_A": 0.014}, "notes_on_the_results": {"warnings": ["Spin–orbit coupling may close or invert Ge₄As₂Te₇'s gap, so its edges may be out by a few tenths of an eV.", "In r²SCAN's narrower gaps the two crystals' bands overlap, so charge that passes between them may make the offsets too small.", "The comparison with measurements had no search of the whole zone, and took every spin–orbit shift from r²SCAN, so it doesn't test how the edges of Ge₄As₂Te₇ are found here."]}, "run_times": ["structure search with the learned potential PET-MAD and D3 (153 atoms): 170 s on 16 vCPUs (AMD EPYC).", "r²SCAN+rVV10 potentials and edges of a bulk crystal in our DFT code, 2 runs (5 to 13 atoms): 7 to 8 s each on 16 vCPUs (AMD EPYC).", "HSE06 band edges of a bulk crystal in our DFT code, 2 runs (5 to 13 atoms): 11 to 43 s each on 16 vCPUs (AMD EPYC).", "r²SCAN+rVV10 relaxation of a slab in our DFT code, 3 runs (75 to 153 atoms): 158 to 3,547 s each on 16 vCPUs (Intel Xeon).", "r²SCAN+rVV10 single point of a slab in our DFT code, 3 runs (75 to 153 atoms): 160 to 860 s each on 16 vCPUs (Intel Xeon).", "HSE06 band edges of Ge₄As₂Te₇, at listed points and over the zone, in our DFT code (13 atoms): 103 s on 16 vCPUs (AMD EPYC).", "HSE06 band edges of Ge₄As₂Te₇ over the zone, without and with spin–orbit coupling, each started from r²SCAN, in our DFT code (13 atoms): 436 s on 16 vCPUs (Intel Xeon).", "HSE06 band edges of Cs₂HgO₂, at listed points and over the zone, in our DFT code (5 atoms): 11 s on 16 vCPUs (AMD EPYC)."]}